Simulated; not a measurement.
{"property": "how strain changes a point defect's energies", "host": "4H-SiC", "formula": "SiC", "defect": "S on a site of C paired with an interstitial N", "symbol": "S_C–N_i", "method": "Plane-wave PAW DFT, in a supercell of 160 sites with one k-point away from Γ, Gaussian smearing of 0.01 eV and no symmetry, at 0 K and without vibrations, dispersion or spin–orbit coupling. Each charge starts from its own lowest site, structure and spin, which a search of many sites, rebonded shapes and random moves had found in r²SCAN and HSE06, without strain and with an older build. At the charge +1 the start is instead a lower state that another HSE06 run had found. HSE06 relaxed the atoms to 0.005 eV/Å without strain, and to 0.01 at each strain of the series. DD-r²SCAN and r²SCAN each moved the atoms again, without strain. Each method has its own lattice and elastic constants, and its cutoff's middle is 510 eV in HSE06, 570 eV in DD-r²SCAN and 570 eV in r²SCAN. DD-r²SCAN is a dielectric-dependent global hybrid on r²SCAN, whose 15.1% of exact exchange is the inverse of r²SCAN's optical permittivity. G₀W₀ gives only the slope of the host's gap, on r²SCAN's orbitals and lattice and among 6×6×2 k-points. Each relaxed cell was searched for lower electronic states. A strained one starts from the unstrained structure and magnetic order, so another form may come lower under strain. Dipoles come from the stress less the perfect supercell's, averaged over the defect's own symmetry. Charged formation energies have Kumagai and Oba's correction, with r²SCAN's static permittivity and its slope in the strain. Their dipoles take the band edge's own slope, in place of the program's estimated offset.", "known_error": "Against measurements, and as a share of their mean size, HSE06 missed the volumes of 12 dopants in Si, Ge, GaAs and diamond by 20% on average, the pressure shifts of 16 levels in Si, Ge, GaAs and InP by 19%, and the traceless dipoles of 6 defects in Si and diamond by 26%, with every clear sign right. Most of those levels' shifts are largely the band's own. No other host was checked, and so no oxide or nitride.", "definitions": "Strain and stress are positive in tension. The conventional cell's a lies along x and its b in the plane of x and y, and tensors are listed as xx, yy, zz, yz, xz and xy. The elastic dipole is minus the formation energy's slope in the strain, with the atoms' chemical potentials fixed. The relaxation volume is that energy's slope in the pressure, where 1 Å³ is 6.24 meV/GPa. It's the crystal's change of volume at a fixed number of sites. An atom's listed neighbours are only its nearest, and may leave out bonds that are over about a tenth longer. A charged defect's values depend on where its electrons go, and have the Fermi level tied to the valence band's top unless they name the conduction band. Where a strain splits either edge, dipoles and slopes take its mean, while the series takes the highest valence state and the lowest conduction one. Under biaxial strain the crystal is a film on the named plane with a free face, and under uniaxial stress a bar along the named direction with free sides, both by linear elasticity. Slopes are for the printed orientation under each equivalent plane or direction. The series takes at each sign the one that lowers the energy most, as if the defect could turn. The values hold only for the printed form and its copies under the host's symmetry. Any form on an unlike site or along an unlike bond (basal instead of along c, or the reverse) wasn't strained, though it can lie close in energy and have slopes of the other sign.", "notes": ["At the charge +1 the two parts aren't bonded to each other, but lie on opposite sides of one Si."], "host_crystal": {"space_group": "P6_3mc", "a_b_c_Å": {"HSE06": [3.073, 3.073, 10.056], "DD-r²SCAN": [3.069, 3.069, 10.048], "r²SCAN": [3.078, 3.078, 10.077]}, "volume_per_atom_Å3": {"HSE06": 10.28, "DD-r²SCAN": 10.25, "r²SCAN": 10.33}, "bulk_modulus_GPa": {"HSE06": 232, "DD-r²SCAN": 235, "r²SCAN": 227}, "elastic_constants_in_HSE06_GPa": {"C11": 528, "C12": 115, "C13": 57, "C33": 577, "C44": 171, "C66": 207}, "band_gap_eV": {"HSE06": 3.15, "DD-r²SCAN": 3.51, "r²SCAN": 2.61}, "gap_under_pressure_meV_per_GPa": {"HSE06": 2.3, "DD-r²SCAN": 3.0, "r²SCAN": 2.3, "G₀W₀": 4.4}, "dipole_to_add_per_unit_charge_for_the_conduction_band_in_HSE06_eV": [-2.6, -2.6, 6.8, 0.0, 0.0, 0.0]}, "states": [{"charge": 1, "net_spin_μB": 0, "structure_in_HSE06": {"point_group_within_0.1_Å": "m", "in_words": "One N lies between the sites, with 1 C at 1.41 Å and 2 Si at 1.63 to 1.73 Å. One S has 3 Si at 2.17 Å and 1 Si at 2.44 Å, and lies on a site of C, which in the perfect crystal has 4 neighbours at a mean 1.88 Å. One C has 1 N at 1.41 Å and 3 Si at 1.83 to 1.85 Å, and lies 0.49 Å from a site of C, which in the perfect crystal has 4 neighbours at a mean 1.88 Å. The host's other largest moves are Si by 0.69 Å and Si by 0.45 Å.", "nearest_atoms_Å": ["C 0.43 0.26 -2.01", "N -0.45 -0.27 -1.05", "S 0.02 0.01 3.06", "Si -1.87 -1.08 -1.08", "Si -0.09 -0.05 0.62", "Si 0.10 0.06 -3.80", "Si 1.75 -0.83 -1.30", "Si 0.15 1.94 -1.30", "Si 0.03 -1.99 3.89", "Si -1.71 1.02 3.89", "Si 1.77 1.02 3.88"]}, "Bader_charges_and_volumes_in_HSE06": "N -2.04 e and 11.0 Å³; S -1.57 e and 20.0 Å³; C -1.72 e and 12.1 Å³; the perfect host's C -2.86 e and 16.3 Å³; the perfect host's Si +2.86 e and 4.3 Å³", "elastic_dipole_eV": {"HSE06": [40.1, 26.9, 19.9, -4.1, -7.1, 11.4], "DD-r²SCAN": [40.9, 27.3, 20.1, -4.2, -7.3, 11.7], "r²SCAN": [40.3, 27.0, 19.6, -4.1, -7.2, 11.5]}, "relaxation_volume_Å3": {"HSE06": 19.9, "DD-r²SCAN": 20.0, "r²SCAN": 20.4}, "relaxation_volume_with_the_Fermi_level_at_the_conduction_band_Å3": {"HSE06": 20.3, "DD-r²SCAN": 20.5, "r²SCAN": 20.8}, "slopes_of_the_formation_energy": {"meV_per_%_of_biaxial_strain": {"(0 0 1)": {"HSE06": -630, "DD-r²SCAN": -645, "r²SCAN": -638}}, "meV_per_%_of_strain_under_uniaxial_stress": {"[1 0 0], [1 1 0]": {"HSE06": -329, "DD-r²SCAN": -339, "r²SCAN": -335}, "[0 1 0]": {"HSE06": -90, "DD-r²SCAN": -94, "r²SCAN": -96}}}}], "agreement_of_the_methods": "Each of the defect's volumes and slopes has 3 methods. Of the 5 that aren't close to zero, they agree on every sign, and their range is a median 2% of the largest size.", "series_in_HSE06": {"hydrostatic_pressure": {"volume_change_%": [-1.5, 0.0, 1.5], "pressure_GPa": [3.6, 0.0, -3.38], "band_gap_eV": [3.153, 3.146, 3.138], "charge_+1": {"change_in_formation_energy_meV": [439, 0, -427], "the_same_at_the_conduction_band_meV": [446, 0, -435], "mean_distance_from_N_to_its_1_nearest_C_Å": [1.405, 1.408, 1.411], "mean_distance_from_S_to_its_3_nearest_Si_Å": [2.162, 2.17, 2.179]}}, "biaxial_strain_on_(0 0 1)": {"strain_%": [-2.0, -1.0, 0.0, 1.0, 2.0], "stress_GPa": [-13.7, -6.58, 0.0, 6.06, 11.62], "volume_change_per_unit_strain": 1.8, "band_gap_eV": [2.986, 3.073, 3.146, 3.145, 3.042], "rise_of_the_valence_top_beyond_its_mean_slope_meV": [13, 3, 0, 64, 161], "charge_+1": {"change_in_formation_energy_meV": [1294, 639, 0, -561, -1076], "the_same_at_the_conduction_band_meV": [1134, 566, 0, -562, -1180], "mean_distance_from_N_to_its_1_nearest_C_Å": [1.406, 1.407, 1.408, 1.409, 1.41], "mean_distance_from_S_to_its_3_nearest_Si_Å": [2.14, 2.155, 2.17, 2.187, 2.204]}}, "uniaxial_stress_along_[1 0 0]_unless_another_is_named": {"strain_%": [-1.0, 0.0, 1.0], "stress_GPa": [-5.12, 0.0, 4.87], "volume_change_per_unit_strain": 0.71, "band_gap_eV": [3.04, 3.146, 3.069], "rise_of_the_valence_top_beyond_its_mean_slope_meV": [55, 0, 50], "charge_+1": {"direction": ["[0 1 0]", null, "[1 0 0]"], "change_in_formation_energy_meV": [142, 0, -280], "the_same_at_the_conduction_band_meV": [36, 0, -357], "mean_distance_from_N_to_its_1_nearest_C_Å": [1.408, 1.408, 1.409], "mean_distance_from_S_to_its_3_nearest_Si_Å": [2.164, 2.17, 2.177]}}}, "run_times": ["HSE06 relaxation and search for lower states of the perfect supercell, in the DFT code (160 atoms): 21 s on one H100.", "HSE06 relaxation and search for lower states, in the DFT code (161 atoms): 24 s on one H100.", "HSE06 relaxations and searches for lower states under strain of the perfect supercell, in the DFT code, 4 runs (160 atoms): 33 to 60 s each on one H200.", "HSE06 relaxations and searches for lower states under strain, in the DFT code (161 atoms): 136 s on one H100.", "DD-r²SCAN relaxation and search for lower states of the perfect supercell, in the DFT code (160 atoms): 26 s on one H100.", "DD-r²SCAN relaxation and search for lower states, in the DFT code (161 atoms): 28 s on one H100.", "r²SCAN relaxation and search for lower states of the perfect supercell, in the DFT code (160 atoms): 89 s on 8 vCPUs (AMD EPYC).", "r²SCAN relaxation and search for lower states, in the DFT code (161 atoms): 117 s on 8 vCPUs (AMD EPYC 9755)."]}